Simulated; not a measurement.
{"series": "A film of ZrO₂, 8 cation planes thick, at the polar bulk's lattice, between Rh(110) electrodes", "what_changes": "the film's phase, on a face of the fluorite's cube", "about": "These values are gathered from the members' own records, and the series may have further members that aren't given here. A pair of members is compared in the methods that have both. The methods disagree on it if two put it in opposite orders, each by more than any stated margin, and it's otherwise too close to tell if one is within that margin. Signs are counted likewise. A percentage is null where the mean size is within the margin. Agreement between methods doesn't show that they're right.", "quantities": [{"quantity": "the mean of the two faces' electron barriers, with HSE06's band edges, in eV", "methods_and_checks": ["Each is a shorted, periodic stack at 0 K, relaxed in r²SCAN+rVV10 in VASP from one domain, with interfaces that the learned potential PET-MAD proposed. The other methods are single points on that structure. The electrodes are strained onto the film, by amounts and in cells that can differ between members. An alloy is one ordered arrangement. A stack with an electrode of pure Fe, Co or Ni has collinear spin, and any other has no spin, even if it's magnetic. A barrier is the distance from the Fermi level to the film's band edge, extrapolated to its outermost cations along the straight line of the electrostatic potential at its middle's atoms, whose slope is the field. In a polar (001) fluorite that line is fitted with a tail from each face, which falls to 31% a plane, so its field is the one that the middle would have without the faces' distortions. The values with HSE06's edges are r²SCAN+rVV10's, moved by HSE06's shift of the edge in the film's bulk, so for one bulk their changes are r²SCAN+rVV10's own. These ideal interfaces miss our marks against measured ones, which are rough, oxidised and full of defects. Our 52 barriers with HSE06's edges are a mean of 0.6 eV (28%) off, counting three that we couldn't calculate as wholly wrong, and their changes between electrodes 0.47 eV (94%), with 71% of signs right. In GaN the Fermi level always came out too near the valence band, by up to 1.2 eV. In our own tests, HSE06 in the whole stack differed from its edges alone by a mean of 0.15 eV, and by up to 0.7 (25%). An electrode twice as thick moved two stacks' barriers by up to 0.07 eV (3%), and Quantum ESPRESSO matched VASP's PBEsol barriers to a mean of 0.01 eV (under 1%). Faces of nearly the same energy can have very different barriers, and the search can miss a lower one. Between HfO₂, Hf₀.₅Zr₀.₅O₂ and ZrO₂ on one electrode, beyond the usual shift between those films, 30% of the barriers differed by over 0.25 eV (14% of their mean), and the worst by 2.5 eV, which can reverse the change on switching. So such a difference may come from the face that was found, and not from the film or electrode."], "members": [{"member": "monoclinic (P2₁/c)", "HSE06's edges on r²SCAN+rVV10's line-up": 1.78}, {"member": "polar (Pca2₁)", "note": "The film is reconstructed at a face, which can move a barrier by several tenths of an eV.", "HSE06's edges on r²SCAN+rVV10's line-up": 2.62}, {"member": "tetragonal (P4₂/nmc)", "note": "The film is reconstructed at a face, which can move a barrier by several tenths of an eV.", "HSE06's edges on r²SCAN+rVV10's line-up": 2.21}]}, {"quantity": "the mean of the two faces' electron barriers, in eV", "methods_and_checks": ["Each is a shorted, periodic stack at 0 K, relaxed in r²SCAN+rVV10 in VASP from one domain, with interfaces that the learned potential PET-MAD proposed. The other methods are single points on that structure. The electrodes are strained onto the film, by amounts and in cells that can differ between members. An alloy is one ordered arrangement. A stack with an electrode of pure Fe, Co or Ni has collinear spin, and any other has no spin, even if it's magnetic. A barrier is the distance from the Fermi level to the film's band edge, extrapolated to its outermost cations along the straight line of the electrostatic potential at its middle's atoms, whose slope is the field. In a polar (001) fluorite that line is fitted with a tail from each face, which falls to 31% a plane, so its field is the one that the middle would have without the faces' distortions. These ideal interfaces miss our marks against measured ones, which are rough, oxidised and full of defects. Our 52 barriers with HSE06's edges are a mean of 0.6 eV (28%) off, counting three that we couldn't calculate as wholly wrong, and their changes between electrodes 0.47 eV (94%), with 71% of signs right. In GaN the Fermi level always came out too near the valence band, by up to 1.2 eV. In our own tests, HSE06 in the whole stack differed from its edges alone by a mean of 0.15 eV, and by up to 0.7 (25%). An electrode twice as thick moved two stacks' barriers by up to 0.07 eV (3%), and Quantum ESPRESSO matched VASP's PBEsol barriers to a mean of 0.01 eV (under 1%). Faces of nearly the same energy can have very different barriers, and the search can miss a lower one. Between HfO₂, Hf₀.₅Zr₀.₅O₂ and ZrO₂ on one electrode, beyond the usual shift between those films, 30% of the barriers differed by over 0.25 eV (14% of their mean), and the worst by 2.5 eV, which can reverse the change on switching. So such a difference may come from the face that was found, and not from the film or electrode."], "members": [{"member": "monoclinic (P2₁/c)", "r²SCAN+rVV10": 1.39, "PBEsol": 1.15, "LDA": 1.11, "RPBE": 1.22, "TASK": 1.74}, {"member": "polar (Pca2₁)", "note": "The film is reconstructed at a face, which can move a barrier by several tenths of an eV.", "r²SCAN+rVV10": 2.21, "PBEsol": 1.92, "LDA": 1.88, "RPBE": 1.97, "TASK": 2.57}, {"member": "tetragonal (P4₂/nmc)", "note": "The film is reconstructed at a face, which can move a barrier by several tenths of an eV.", "r²SCAN+rVV10": 1.78, "PBEsol": 1.5, "LDA": 1.47, "RPBE": 1.56, "TASK": 2.09}], "agreement": {"margin": 0.05, "all methods": {"on_each_member's_sign": {"agree": 3, "disagree": 0}, "on_each_pair's_order": {"agree": 3, "disagree": 0}}, "PBEsol against r²SCAN+rVV10": {"on_each_member's_sign": {"agree": 3, "disagree": 0}, "on_each_pair's_order": {"agree": 3, "disagree": 0}, "mean_difference": -0.27, "mean_absolute_difference_as_percent_of_the_mean_size": 15.1, "mean_absolute_difference_in_changes_between_members_as_percent_of_their_mean_size": 6.1}, "LDA against r²SCAN+rVV10": {"on_each_member's_sign": {"agree": 3, "disagree": 0}, "on_each_pair's_order": {"agree": 3, "disagree": 0}, "mean_difference": -0.307, "mean_absolute_difference_as_percent_of_the_mean_size": 17.1, "mean_absolute_difference_in_changes_between_members_as_percent_of_their_mean_size": 6.1}, "RPBE against r²SCAN+rVV10": {"on_each_member's_sign": {"agree": 3, "disagree": 0}, "on_each_pair's_order": {"agree": 3, "disagree": 0}, "mean_difference": -0.21, "mean_absolute_difference_as_percent_of_the_mean_size": 11.7, "mean_absolute_difference_in_changes_between_members_as_percent_of_their_mean_size": 8.5}, "TASK against r²SCAN+rVV10": {"on_each_member's_sign": {"agree": 3, "disagree": 0}, "on_each_pair's_order": {"agree": 3, "disagree": 0}, "mean_difference": 0.34, "mean_absolute_difference_as_percent_of_the_mean_size": 19.0, "mean_absolute_difference_in_changes_between_members_as_percent_of_their_mean_size": 6.1}}}, {"quantity": "the energy over the polar capacitor's, in meV per formula unit", "methods_and_checks": ["Each is a shorted, periodic stack at 0 K, relaxed in r²SCAN+rVV10 in VASP from one domain, with interfaces that the learned potential PET-MAD proposed. The other methods are single points on that structure. The electrodes are strained onto the film, by amounts and in cells that can differ between members. An alloy is one ordered arrangement. A stack with an electrode of pure Fe, Co or Ni has collinear spin, and any other has no spin, even if it's magnetic. These energies have no measured values to be checked against. Faces of nearly the same energy can have very different barriers, and the search can miss a lower one. Between HfO₂, Hf₀.₅Zr₀.₅O₂ and ZrO₂ on one electrode, beyond the usual shift between those films, 30% of the barriers differed by over 0.25 eV (14% of their mean), and the worst by 2.5 eV, which can reverse the change on switching. So such a difference may come from the face that was found, and not from the film or electrode."], "members": [{"member": "monoclinic (P2₁/c)", "r²SCAN+rVV10": -32.29, "PBEsol": -45.32, "LDA": -30.12, "RPBE": -96.1}, {"member": "tetragonal (P4₂/nmc)", "note": "The film is reconstructed at a face, which can move a barrier by several tenths of an eV.", "r²SCAN+rVV10": 47.82, "PBEsol": 49.93, "LDA": 54.79, "RPBE": 26.1}], "agreement": {"margin": 3.0, "all methods": {"on_each_member's_sign": {"agree": 2, "disagree": 0}, "on_each_pair's_order": {"agree": 1, "disagree": 0}}, "PBEsol against r²SCAN+rVV10": {"on_each_member's_sign": {"agree": 2, "disagree": 0}, "on_each_pair's_order": {"agree": 1, "disagree": 0}, "mean_difference": -5.46, "mean_absolute_difference_as_percent_of_the_mean_size": 18.9, "mean_absolute_difference_in_changes_between_members_as_percent_of_their_mean_size": 18.9}, "LDA against r²SCAN+rVV10": {"on_each_member's_sign": {"agree": 2, "disagree": 0}, "on_each_pair's_order": {"agree": 1, "disagree": 0}, "mean_difference": 4.57, "mean_absolute_difference_as_percent_of_the_mean_size": 11.4, "mean_absolute_difference_in_changes_between_members_as_percent_of_their_mean_size": 6.0}, "RPBE against r²SCAN+rVV10": {"on_each_member's_sign": {"agree": 2, "disagree": 0}, "on_each_pair's_order": {"agree": 1, "disagree": 0}, "mean_difference": -42.8, "mean_absolute_difference_as_percent_of_the_mean_size": 106.8, "mean_absolute_difference_in_changes_between_members_as_percent_of_their_mean_size": 52.5}}}]}